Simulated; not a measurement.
{"property": "how strain changes a point defect's energies", "host": "θ-Al2O3", "formula": "Al2O3", "defect": "Hf on a site of Al paired with Si on a site of Al", "symbol": "Hf_Al–Si_Al", "method": "Plane-wave PAW DFT, in a supercell of 190 sites with one k-point away from Γ, Gaussian smearing of 0.01 eV and no symmetry, at 0 K and without vibrations, dispersion or spin–orbit coupling. Each charge starts from its own lowest site, structure and spin, which a search of many sites, rebonded shapes and random moves had found in r²SCAN and HSE06, without strain and with an older build. HSE06 relaxed the atoms to 0.005 eV/Å without strain, and to 0.01 at each strain of the series. DD-r²SCAN and r²SCAN each moved the atoms again, without strain. Each method has its own lattice and elastic constants, and its cutoff's middle is 510 eV in HSE06, 570 eV in DD-r²SCAN and 570 eV in r²SCAN. DD-r²SCAN is a dielectric-dependent global hybrid on r²SCAN, whose 33.2% of exact exchange is the inverse of r²SCAN's optical permittivity. Each relaxed cell was searched for lower electronic states, with an open shell's net spin held. A strained one starts from the unstrained structure and magnetic order, so another form may come lower under strain. Dipoles come from the stress less the perfect supercell's, averaged over the defect's own symmetry. Charged formation energies have Kumagai and Oba's correction, with r²SCAN's static permittivity and its slope in the strain. Their dipoles take the band edge's own slope, in place of the program's estimated offset.", "known_error": "Against measurements, and as a share of their mean size, HSE06 missed the volumes of 12 dopants in Si, Ge, GaAs and diamond by 20% on average, the pressure shifts of 16 levels in Si, Ge, GaAs and InP by 19%, and the traceless dipoles of 6 defects in Si and diamond by 26%, with every clear sign right. Most of those levels' shifts are largely the band's own. No other host was checked, and so no oxide or nitride.", "definitions": "Strain and stress are positive in tension. The conventional cell's a lies along x and its b in the plane of x and y, and tensors are listed as xx, yy, zz, yz, xz and xy. The elastic dipole is minus the formation energy's slope in the strain, with the atoms' chemical potentials fixed. The relaxation volume is that energy's slope in the pressure, where 1 Å³ is 6.24 meV/GPa. It's the crystal's change of volume at a fixed number of sites. An atom's listed neighbours are only its nearest, and may leave out bonds that are over about a tenth longer. A charged defect's values depend on where its electrons go, and have the Fermi level tied to the valence band's top unless they name the conduction band. Where a strain splits either edge, dipoles and slopes take its mean, while the series takes the highest valence state and the lowest conduction one. Under biaxial strain the crystal is a film on the named plane with a free face, and under uniaxial stress a bar along the named direction with free sides, both by linear elasticity. The values hold only for the printed form and its copies under the host's symmetry. Any form on an unlike site or along an unlike bond wasn't strained, though it can lie close in energy and have slopes of the other sign.", "notes": ["By the search it can also take the charge +2, at which it wasn't strained.", "All the methods share a supercell and k-point that needn't have the host's symmetry. Where an unpaired electron has nearly equal orbitals to choose from, that can pick one or turn the dipole."], "host_crystal": {"space_group": "C2/m", "a_b_c_Å": {"HSE06": [11.802, 2.908, 5.615], "DD-r²SCAN": [11.706, 2.886, 5.578], "r²SCAN": [11.809, 2.91, 5.621]}, "β_in_HSE06_degrees": 104.1, "volume_per_atom_Å3": {"HSE06": 9.35, "DD-r²SCAN": 9.14, "r²SCAN": 9.37}, "bulk_modulus_GPa": {"HSE06": 203, "DD-r²SCAN": 219, "r²SCAN": 203}, "elastic_constants_in_HSE06_GPa": {"C11": 295, "C12": 123, "C13": 148, "C15": -30, "C22": 427, "C23": 72, "C25": 16, "C33": 443, "C35": 16, "C44": 81, "C46": 23, "C55": 112, "C66": 132}, "band_gap_eV": {"HSE06": 6.6, "DD-r²SCAN": 8.9, "r²SCAN": 5.57}, "gap_under_pressure_meV_per_GPa": {"HSE06": 45.4, "DD-r²SCAN": 45.2, "r²SCAN": 44.9}, "dipole_to_add_per_unit_charge_for_the_conduction_band_in_HSE06_eV": [8.7, 9.1, 10.5, 0.0, -1.7, 0.0]}, "states": [{"charge": 0, "net_spin_μB": 0, "structure_in_HSE06": {"point_group_within_0.1_Å": "m", "in_words": "One Si has 3 O at 1.68 to 1.73 Å, and lies 0.29 Å from a site of Al, which in the perfect crystal has 4 neighbours at a mean 1.76 Å. One Hf has 3 O at 2.02 Å, 3 O at 2.22 to 2.24 Å and 1 Si at 2.67 Å, and lies 0.38 Å from a site of Al, which in the perfect crystal has 6 neighbours at a mean 1.92 Å. The host's other largest moves are O by 0.48 Å and O by 0.37 Å.", "nearest_atoms_Å": ["Si -1.29 0.00 0.35", "Hf 1.29 0.00 -0.35", "O -1.40 0.00 2.02", "O -2.30 1.33 -0.10", "O -2.30 -1.32 -0.10", "O 1.37 -1.69 0.76", "O 1.36 1.69 0.76", "O -0.32 0.00 -1.57", "O 3.49 0.00 -0.09", "O 1.77 -1.55 -1.89", "O 1.77 1.55 -1.89"]}, "Bader_charges_and_volumes_in_HSE06": "Si +2.06 e and 8.3 Å³; Hf +2.54 e and 10.1 Å³; the perfect host's Al +2.58 e and 3.3 Å³; the perfect host's O -1.72 e and 13.4 Å³", "elastic_dipole_eV": {"HSE06": [9.5, 16.1, 29.5, 0.0, -2.8, 0.0], "DD-r²SCAN": [10.0, 17.6, 30.6, 0.0, -2.8, 0.0], "r²SCAN": [9.3, 16.0, 29.1, 0.0, -2.8, 0.0]}, "relaxation_volume_Å3": {"HSE06": 13.2, "DD-r²SCAN": 12.9, "r²SCAN": 13.0}, "slopes_of_the_formation_energy": {"meV_per_%_of_biaxial_strain": {"(0 0 1)": {"HSE06": -102, "DD-r²SCAN": -114, "r²SCAN": -102}}, "meV_per_%_of_strain_under_uniaxial_stress": {"[1 0 0]": {"HSE06": 45, "DD-r²SCAN": 47, "r²SCAN": 46}}}}, {"charge": -1, "net_spin_μB": 1, "structure_in_HSE06": {"point_group_within_0.04_Å": "m", "in_words": "One Si has 3 O at 1.68 to 1.73 Å, and lies 0.28 Å from a site of Al, which in the perfect crystal has 4 neighbours at a mean 1.76 Å. One Hf has 3 O at 2.04 to 2.08 Å, 3 O at 2.24 to 2.35 Å and 1 Si at 2.63 Å, and lies 0.46 Å from a site of Al, which in the perfect crystal has 6 neighbours at a mean 1.92 Å. The host's other largest moves are O by 0.46 Å, O by 0.44 Å, O by 0.37 Å and O by 0.37 Å. The largest moments, in μB, are 0.33 on Hf.", "nearest_atoms_Å": ["Si -1.28 0.00 0.28", "Hf 1.29 0.00 -0.28", "O -1.49 0.00 1.95", "O -2.29 1.33 -0.18", "O -2.29 -1.33 -0.18", "O 1.36 -1.82 0.64", "O 1.35 1.82 0.64", "O -0.32 0.00 -1.60", "O 3.52 0.00 -0.11", "O 1.78 -1.56 -1.95", "O 1.79 1.57 -1.96"]}, "Bader_charges_and_volumes_in_HSE06": "Si +2.05 e and 8.2 Å³; Hf +2.15 e and 12.1 Å³", "elastic_dipole_eV": {"HSE06": [12.0, 16.2, 28.9, 0.0, -3.8, 0.0], "DD-r²SCAN": [12.4, 17.5, 29.8, 0.0, -3.7, 0.0], "r²SCAN": [12.0, 16.1, 28.4, 0.0, -3.6, 0.0]}, "relaxation_volume_Å3": {"HSE06": 13.9, "DD-r²SCAN": 13.5, "r²SCAN": 13.8}, "relaxation_volume_with_the_Fermi_level_at_the_conduction_band_Å3": {"HSE06": 6.6, "DD-r²SCAN": 6.2, "r²SCAN": 6.6}, "slopes_of_the_formation_energy": {"meV_per_%_of_biaxial_strain": {"(0 0 1)": {"HSE06": -128, "DD-r²SCAN": -141, "r²SCAN": -132}}, "meV_per_%_of_strain_under_uniaxial_stress": {"[1 0 0]": {"HSE06": 22, "DD-r²SCAN": 24, "r²SCAN": 20}}}}, {"charge": -2, "net_spin_μB": 0, "structure_in_HSE06": {"point_group_within_0.1_Å": "m", "in_words": "One Si has 3 O at 1.69 to 1.74 Å, and lies 0.27 Å from a site of Al, which in the perfect crystal has 4 neighbours at a mean 1.76 Å. One Hf has 4 O at 2.05 to 2.25 Å, 2 O at 2.41 to 2.42 Å, 1 Si at 2.61 Å and 2 Al at 2.77 to 2.78 Å, and lies 0.52 Å from a site of Al, which in the perfect crystal has 6 neighbours at a mean 1.92 Å. The host's other largest moves are O by 0.53 Å, O by 0.44 Å, O by 0.44 Å and O by 0.43 Å.", "nearest_atoms_Å": ["Si -1.28 0.00 0.24", "Hf 1.28 0.00 -0.24", "O -1.55 0.00 1.91", "O -2.28 1.34 -0.22", "O -2.29 -1.34 -0.23", "O 1.32 -1.88 0.57", "O 1.31 1.89 0.57", "O -0.32 0.00 -1.62", "O 3.53 0.00 -0.13", "O 1.79 -1.57 -2.00", "O 1.80 1.58 -2.00", "Al 1.69 1.25 2.20", "Al 1.69 -1.25 2.21"]}, "Bader_charges_and_volumes_in_HSE06": "Si +2.03 e and 8.2 Å³; Hf +2.13 e and 11.3 Å³", "elastic_dipole_eV": {"HSE06": [14.8, 16.6, 31.9, 0.0, -4.0, 0.0], "DD-r²SCAN": [15.2, 17.7, 33.0, 0.0, -3.9, 0.0], "r²SCAN": [15.1, 16.8, 31.4, 0.0, -3.6, 0.0]}, "relaxation_volume_Å3": {"HSE06": 15.6, "DD-r²SCAN": 15.0, "r²SCAN": 15.6}, "relaxation_volume_with_the_Fermi_level_at_the_conduction_band_Å3": {"HSE06": 1.0, "DD-r²SCAN": 0.5, "r²SCAN": 1.3}, "slopes_of_the_formation_energy": {"meV_per_%_of_biaxial_strain": {"(0 0 1)": {"HSE06": -145, "DD-r²SCAN": -153, "r²SCAN": -155}}, "meV_per_%_of_strain_under_uniaxial_stress": {"[1 0 0]": {"HSE06": 4, "DD-r²SCAN": 7, "r²SCAN": -1}}}}], "levels": [{"transition": "(0/-1)", "above_the_valence_band_eV": {"HSE06": 6.07, "DD-r²SCAN": 7.31, "r²SCAN": 5.18}, "growth_of_its_distance_from_the_valence_band_meV_per_GPa": {"HSE06": 4, "DD-r²SCAN": 4, "r²SCAN": 5}, "growth_of_its_distance_from_the_conduction_band_meV_per_GPa": {"HSE06": 41, "DD-r²SCAN": 42, "r²SCAN": 40}}, {"transition": "(-1/-2)", "above_the_valence_band_eV": {"HSE06": 6.28, "DD-r²SCAN": 7.7, "r²SCAN": 5.51}, "growth_of_its_distance_from_the_valence_band_meV_per_GPa": {"HSE06": 11, "DD-r²SCAN": 10, "r²SCAN": 11}, "growth_of_its_distance_from_the_conduction_band_meV_per_GPa": {"HSE06": 35, "DD-r²SCAN": 36, "r²SCAN": 33}}], "agreement_of_the_methods": "Each of the defect's volumes and slopes has 3 methods. Of the 14 that aren't close to zero, they agree on every sign, and their range is a median 6% of the largest size. They agree on the order of the charges' volumes.", "series_in_HSE06": {"hydrostatic_pressure": {"volume_change_%": [-1.5, 0.0, 1.5], "pressure_GPa": [3.14, 0.0, -2.96], "band_gap_eV": [6.74, 6.601, 6.464], "charge_0": {"change_in_formation_energy_meV": [252, 0, -249], "mean_distance_from_Si_to_its_3_nearest_O_Å": [1.706, 1.709, 1.712], "mean_distance_from_Hf_to_its_6_nearest_O_Å": [2.119, 2.127, 2.135]}, "charge_-1": {"change_in_formation_energy_meV": [265, 0, -262], "mean_distance_from_Si_to_its_3_nearest_O_Å": [1.712, 1.715, 1.717], "mean_distance_from_Hf_to_its_4_nearest_O_Å": [2.092, 2.097, 2.102]}, "charge_-2": {"change_in_formation_energy_meV": [293, 0, -295], "mean_distance_from_Si_to_its_3_nearest_O_Å": [1.717, 1.72, 1.722], "mean_distance_from_Hf_to_its_4_nearest_O_Å": [2.115, 2.118, 2.122]}, "(0/-1)_above_the_valence_band_eV": [6.085, 6.073, 6.059], "(-1/-2)_above_the_valence_band_eV": [6.305, 6.276, 6.244]}, "biaxial_strain_on_(0 0 1)": {"strain_%": [-2.0, -1.0, 0.0, 1.0, 2.0], "stress_GPa": [-8.42, -4.26, 0.0, 4.25, 8.42], "volume_change_per_unit_strain": 1.5, "band_gap_eV": [6.832, 6.719, 6.601, 6.475, 6.341], "rise_of_the_valence_top_beyond_its_mean_slope_meV": [-4, 0, 0, 0, -1], "charge_0": {"change_in_formation_energy_meV": [240, 110, 0, -95, -180], "mean_distance_from_Si_to_its_3_nearest_O_Å": [1.696, 1.703, 1.709, 1.715, 1.721], "mean_distance_from_Hf_to_its_6_nearest_O_Å": [2.109, 2.118, 2.127, 2.136, 2.146]}, "charge_-1": {"change_in_formation_energy_meV": [288, 135, 0, -123, -240], "mean_distance_from_Si_to_its_3_nearest_O_Å": [1.699, 1.707, 1.715, 1.722, 1.73], "mean_distance_from_Hf_to_its_4_nearest_O_Å": [2.082, 2.089, 2.097, 2.106, 2.116]}, "charge_-2": {"change_in_formation_energy_meV": [311, 150, 0, -145, -289], "mean_distance_from_Si_to_its_3_nearest_O_Å": [1.702, 1.711, 1.72, 1.728, 1.736], "mean_distance_from_Hf_to_its_4_nearest_O_Å": [2.107, 2.112, 2.118, 2.127, 2.136]}, "(0/-1)_above_the_valence_band_eV": [6.12, 6.097, 6.073, 6.044, 6.013], "(-1/-2)_above_the_valence_band_eV": [6.299, 6.291, 6.276, 6.255, 6.228]}, "uniaxial_stress_along_[1 0 0]": {"strain_%": [-1.0, 0.0, 1.0], "stress_GPa": [-2.06, 0.0, 2.1], "volume_change_per_unit_strain": 0.44, "band_gap_eV": [6.627, 6.601, 6.574], "charge_0": {"change_in_formation_energy_meV": [-43, 0, 47], "mean_distance_from_Si_to_its_3_nearest_O_Å": [1.708, 1.709, 1.71], "mean_distance_from_Hf_to_its_6_nearest_O_Å": [2.125, 2.127, 2.13]}, "charge_-1": {"change_in_formation_energy_meV": [-19, 0, 25], "mean_distance_from_Si_to_its_3_nearest_O_Å": [1.713, 1.715, 1.716], "mean_distance_from_Hf_to_its_4_nearest_O_Å": [2.094, 2.097, 2.1]}, "charge_-2": {"change_in_formation_energy_meV": [-2, 0, 6], "mean_distance_from_Si_to_its_3_nearest_O_Å": [1.718, 1.72, 1.721], "mean_distance_from_Hf_to_its_4_nearest_O_Å": [2.116, 2.118, 2.122]}, "(0/-1)_above_the_valence_band_eV": [6.096, 6.073, 6.051], "(-1/-2)_above_the_valence_band_eV": [6.293, 6.276, 6.258]}}, "run_times": ["HSE06 relaxation and search for lower states of the perfect supercell, in the DFT code (190 atoms): 25 s on one H200.", "HSE06 relaxation and search for lower states, in the DFT code, 3 runs (190 atoms): 30 to 55 s each on one H100.", "HSE06 relaxations and searches for lower states under strain of the perfect supercell, in the DFT code, 3 runs (190 atoms): 43 to 73 s each on one H200.", "HSE06 relaxations and searches for lower states under strain, in the DFT code, 3 runs (190 atoms): 177 to 234 s each on one H100.", "DD-r²SCAN relaxation and search for lower states of the perfect supercell, in the DFT code (190 atoms): 34 s on one H200.", "DD-r²SCAN relaxation and search for lower states, in the DFT code, 3 runs (190 atoms): 52 to 62 s each on one H100.", "r²SCAN relaxation and search for lower states of the perfect supercell, in the DFT code (190 atoms): 121 s on 8 vCPUs (AMD EPYC).", "r²SCAN relaxation and search for lower states, in the DFT code, 3 runs (190 atoms): 234 to 337 s each on 8 vCPUs (AMD EPYC 9755)."]}